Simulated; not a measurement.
{"series": "Clusters of 4 atoms on graphene", "what_changes": "the metal", "about": "These values are gathered from the members' own records, and the series may have further members that aren't given here. A pair of members is compared in the methods that have both. The methods disagree on it if two put it in opposite orders, each by more than any stated margin, and it's otherwise too close to tell if one is within that margin. Signs are counted likewise. A percentage is null where the mean size is within the margin. Agreement between methods doesn't show that they're right.", "quantities": [{"quantity": "heaped less flat, for the whole cluster (positive if flat is lower), in eV", "methods_and_checks": ["Slab DFT in our DFT code, on the lowest flat and heaped clusters that a search with learned potentials and DFT found. Each semilocal method relaxed those, and any hybrid's or VASP's values are single points. A positive binding is a gain. One that breaks or much stretches a bond of the slab counts as reacted, and is used only where no other was found, or where most clusters react. A cluster is heaped if an atom sits on top of others, or stands over 1.2 Å above one and clearly further from the slab, so an upright one counts. Any other is called flat, and can be tilted, puckered or even three-dimensional. Either may be a saddle. This method missed our own marks against measurements. In r²SCAN+rVV10, dimers' binding on metals had a median error of 47% (0.09 eV; always guessing the measured median gives 34%), too strong in 6 of 14, with the right sign in 10 of 11 changes over 0.1 eV. Lone atoms' binding, nearly all on metals, had a median error of 26% (0.53 eV; always guessing the measured median gives 15%), too strong in 21 of 26, with the right sign in 48 of 62 changes over 0.1 eV. Whether the flat cluster of six is the lower gave the observed wetting in 50 of 59 pairs, and wrongly said 'wets' in 9 and 'does not wet' in 0, while guessing that metals alone are wetted gets 50. No nitride, silica or passivated face was among these. The search can miss a form's lowest cluster, and the slab, its mesh or a sheet's cell can be too small. A search of twice the effort from another seed, on 25 random pairs whose surface mostly stays intact, ended over 0.1 eV lower for 8 of 129 structures and as much higher for 1 (by at most 1.2 eV, or 11% of that one's binding against free atoms). It found 6 forms that the first hadn't, and missed 3. With a denser mesh (and a metal one layer thicker) or a wider sheet, the binding per atom of 12 clusters of four against free atoms moved by at most 0.09 eV (2%). Heaped less flat moved by at most 0.11 eV (10% of its mean size), but for one case whose new search missed the lowest heap, by 2.0 eV."], "members": [{"member": "Ag", "r²SCAN+rVV10": -0.09, "rev-vdW-DF2": -0.11}, {"member": "Al", "r²SCAN+rVV10": 0.14, "PBEsol": -0.06, "rev-vdW-DF2": 0.12}, {"member": "Au", "r²SCAN+rVV10": -0.48, "rev-vdW-DF2": -0.47}, {"member": "Bi", "r²SCAN+rVV10": -1.5, "PBEsol": -1.87, "rev-vdW-DF2": -1.66}, {"member": "Co", "r²SCAN+rVV10": -0.99, "PBEsol": -1.0, "rev-vdW-DF2": -1.0}, {"member": "Fe", "r²SCAN+rVV10": -0.76, "PBEsol": -1.16}, {"member": "In", "r²SCAN+rVV10": 0.42, "PBEsol": 0.4, "rev-vdW-DF2": 0.44}, {"member": "Ir", "note": "In PBEsol its lone adatom is another, from a wider search.", "r²SCAN+rVV10": -1.04, "PBEsol": -0.78, "rev-vdW-DF2": -0.85, "r²SCAN+rVV10 in VASP": -1.02}, {"member": "Mg", "note": "Its own record lists doubts.", "r²SCAN+rVV10": -0.34, "PBEsol": -0.36, "rev-vdW-DF2": -0.26}, {"member": "Mn", "note": "Its own record lists doubts.", "r²SCAN+rVV10": -0.46, "PBEsol": -1.0, "rev-vdW-DF2": -1.03}, {"member": "Mo", "note": "In PBEsol and rev-vdW-DF2 its lone adatom is another, from a wider search. Its own record lists doubts.", "r²SCAN+rVV10": -0.59, "PBEsol": -0.79, "rev-vdW-DF2": -0.68}, {"member": "Nb", "note": "Its own record lists doubts.", "r²SCAN+rVV10": -0.42, "PBEsol": -0.3, "rev-vdW-DF2": -0.48}, {"member": "Ni", "note": "Its own record lists doubts.", "r²SCAN+rVV10": -0.84, "PBEsol": -0.79, "rev-vdW-DF2": -0.82}, {"member": "Pd", "note": "Its own record lists doubts.", "r²SCAN+rVV10": -0.83, "PBEsol": -0.68, "rev-vdW-DF2": -0.76}, {"member": "Pt", "note": "Its own record lists doubts.", "r²SCAN+rVV10": -1.77, "PBEsol": -1.62, "rev-vdW-DF2": -1.51}, {"member": "Re", "note": "In PBEsol its lone adatom is another, from a wider search.", "r²SCAN+rVV10": -0.64, "PBEsol": -0.89, "rev-vdW-DF2": -0.42}, {"member": "Rh", "r²SCAN+rVV10": -0.73, "PBEsol": -0.72, "rev-vdW-DF2": -0.75, "r²SCAN+rVV10 in VASP": -0.73}, {"member": "Ru", "r²SCAN+rVV10": -0.55, "PBEsol": -0.17, "rev-vdW-DF2": -0.15}, {"member": "Sb", "r²SCAN+rVV10": -1.68, "PBEsol": -1.98, "rev-vdW-DF2": -1.75}, {"member": "Sn", "note": "Its own record lists doubts.", "r²SCAN+rVV10": 0.34, "PBEsol": 0.12, "rev-vdW-DF2": 0.31}, {"member": "Ta", "note": "Its own record lists doubts.", "r²SCAN+rVV10": -1.07, "PBEsol": -0.94, "rev-vdW-DF2": -1.04}, {"member": "Ti", "note": "Its own record lists doubts.", "r²SCAN+rVV10": -0.38, "PBEsol": -0.34, "rev-vdW-DF2": -0.54}, {"member": "W", "note": "In PBEsol its lone adatom is another, from a wider search.", "r²SCAN+rVV10": -1.12, "PBEsol": -1.14, "rev-vdW-DF2": -1.0}, {"member": "Zn", "r²SCAN+rVV10": -0.56, "PBEsol": -0.68, "rev-vdW-DF2": -0.31}], "agreement": {"margin": 0.05, "all methods": {"on_each_member's_sign": {"agree": 23, "disagree": 1}, "on_each_pair's_order": {"agree": 212, "disagree": 35, "too_close_to_tell": 27}}, "rev-vdW-DF2 against r²SCAN+rVV10": {"on_each_member's_sign": {"agree": 23, "disagree": 0}, "on_each_pair's_order": {"agree": 210, "disagree": 20, "too_close_to_tell": 23}, "mean_difference": 0.02, "mean_absolute_difference_as_percent_of_the_mean_size": 17.0, "mean_absolute_difference_in_changes_between_members_as_percent_of_their_mean_size": 30.5}, "PBEsol against r²SCAN+rVV10": {"on_each_member's_sign": {"agree": 21, "disagree": 1}, "on_each_pair's_order": {"agree": 183, "disagree": 27, "too_close_to_tell": 21}, "mean_difference": -0.0627, "mean_absolute_difference_as_percent_of_the_mean_size": 23.1, "mean_absolute_difference_in_changes_between_members_as_percent_of_their_mean_size": 40.9}, "r²SCAN+rVV10 in VASP against r²SCAN+rVV10": {"on_each_member's_sign": {"agree": 2, "disagree": 0}, "on_each_pair's_order": {"agree": 1, "disagree": 0}, "mean_difference": 0.01, "mean_absolute_difference_as_percent_of_the_mean_size": 1.1, "mean_absolute_difference_in_changes_between_members_as_percent_of_their_mean_size": 6.5}}}, {"quantity": "binding per atom, against lone adatoms, in eV", "methods_and_checks": ["Slab DFT in our DFT code, on the lowest flat and heaped clusters that a search with learned potentials and DFT found. Each semilocal method relaxed those, and any hybrid's or VASP's values are single points. A positive binding is a gain. One that breaks or much stretches a bond of the slab counts as reacted, and is used only where no other was found, or where most clusters react. A cluster is heaped if an atom sits on top of others, or stands over 1.2 Å above one and clearly further from the slab, so an upright one counts. Any other is called flat, and can be tilted, puckered or even three-dimensional. Either may be a saddle. This method missed our own marks against measurements. In r²SCAN+rVV10, dimers' binding on metals had a median error of 47% (0.09 eV; always guessing the measured median gives 34%), too strong in 6 of 14, with the right sign in 10 of 11 changes over 0.1 eV. Lone atoms' binding, nearly all on metals, had a median error of 26% (0.53 eV; always guessing the measured median gives 15%), too strong in 21 of 26, with the right sign in 48 of 62 changes over 0.1 eV. Whether the flat cluster of six is the lower gave the observed wetting in 50 of 59 pairs, and wrongly said 'wets' in 9 and 'does not wet' in 0, while guessing that metals alone are wetted gets 50. No nitride, silica or passivated face was among these. The search can miss a form's lowest cluster, and the slab, its mesh or a sheet's cell can be too small. A search of twice the effort from another seed, on 25 random pairs whose surface mostly stays intact, ended over 0.1 eV lower for 8 of 129 structures and as much higher for 1 (by at most 1.2 eV, or 11% of that one's binding against free atoms). It found 6 forms that the first hadn't, and missed 3. With a denser mesh (and a metal one layer thicker) or a wider sheet, the binding per atom of 12 clusters of four against free atoms moved by at most 0.09 eV (2%). Heaped less flat moved by at most 0.11 eV (10% of its mean size), but for one case whose new search missed the lowest heap, by 2.0 eV."], "members": [{"member": "Ag", "r²SCAN+rVV10": 1.2, "PBEsol": 1.35, "rev-vdW-DF2": 1.15}, {"member": "Al", "r²SCAN+rVV10": 0.74, "PBEsol": 0.52, "rev-vdW-DF2": 0.51}, {"member": "Au", "r²SCAN+rVV10": 1.53, "PBEsol": 1.61, "rev-vdW-DF2": 1.47}, {"member": "Bi", "r²SCAN+rVV10": 1.91, "PBEsol": 2.39, "rev-vdW-DF2": 2.18}, {"member": "Co", "r²SCAN+rVV10": 1.43, "PBEsol": 1.38, "rev-vdW-DF2": 1.47}, {"member": "Cu", "r²SCAN+rVV10": 1.4, "PBEsol": 1.49, "rev-vdW-DF2": 1.38}, {"member": "Fe", "r²SCAN+rVV10": 1.54, "PBEsol": 1.57, "rev-vdW-DF2": 1.65}, {"member": "In", "r²SCAN+rVV10": 0.6, "PBEsol": 0.52, "rev-vdW-DF2": 0.51}, {"member": "Ir", "note": "In PBEsol its lone adatom is another, from a wider search.", "r²SCAN+rVV10": 2.54, "PBEsol": 2.64, "rev-vdW-DF2": 2.54}, {"member": "Mg", "note": "Its own record lists doubts.", "r²SCAN+rVV10": 0.4, "PBEsol": 0.43, "rev-vdW-DF2": 0.22}, {"member": "Mn", "note": "Its own record lists doubts.", "r²SCAN+rVV10": 0.88, "PBEsol": 1.42, "rev-vdW-DF2": 1.28}, {"member": "Mo", "note": "In PBEsol and rev-vdW-DF2 its lone adatom is another, from a wider search. Its own record lists doubts.", "r²SCAN+rVV10": 2.2, "PBEsol": 2.94, "rev-vdW-DF2": 3.0}, {"member": "Nb", "note": "Its own record lists doubts.", "r²SCAN+rVV10": 2.45, "PBEsol": 2.71}, {"member": "Ni", "note": "Its own record lists doubts.", "r²SCAN+rVV10": 1.28, "PBEsol": 1.04, "rev-vdW-DF2": 1.14}, {"member": "Pd", "note": "Its own record lists doubts.", "r²SCAN+rVV10": 0.8, "PBEsol": 0.8, "rev-vdW-DF2": 0.73}, {"member": "Pt", "note": "Its own record lists doubts.", "r²SCAN+rVV10": 1.58, "PBEsol": 1.53, "rev-vdW-DF2": 1.44}, {"member": "Re", "note": "In PBEsol its lone adatom is another, from a wider search.", "r²SCAN+rVV10": 3.35, "PBEsol": 3.8, "rev-vdW-DF2": 3.74}, {"member": "Rh", "r²SCAN+rVV10": 1.51, "PBEsol": 1.36, "rev-vdW-DF2": 1.39}, {"member": "Ru", "r²SCAN+rVV10": 1.73, "PBEsol": 1.79, "rev-vdW-DF2": 1.85}, {"member": "Sb", "r²SCAN+rVV10": 2.22, "PBEsol": 2.61, "rev-vdW-DF2": 2.36}, {"member": "Sn", "note": "Its own record lists doubts.", "r²SCAN+rVV10": 2.0, "PBEsol": 2.11, "rev-vdW-DF2": 1.98}, {"member": "Ta", "note": "Its own record lists doubts.", "r²SCAN+rVV10": 2.97}, {"member": "Ti", "note": "Its own record lists doubts.", "r²SCAN+rVV10": 1.29}, {"member": "W", "note": "In PBEsol its lone adatom is another, from a wider search.", "r²SCAN+rVV10": 3.42, "PBEsol": 3.97, "rev-vdW-DF2": 4.0}, {"member": "Zn", "r²SCAN+rVV10": 0.32, "PBEsol": 0.37, "rev-vdW-DF2": 0.14}]}, {"quantity": "energy per atom over the bulk metal, in eV", "methods_and_checks": ["Slab DFT in our DFT code, on the lowest flat and heaped clusters that a search with learned potentials and DFT found. Each semilocal method relaxed those, and any hybrid's or VASP's values are single points. A positive binding is a gain. One that breaks or much stretches a bond of the slab counts as reacted, and is used only where no other was found, or where most clusters react. A cluster is heaped if an atom sits on top of others, or stands over 1.2 Å above one and clearly further from the slab, so an upright one counts. Any other is called flat, and can be tilted, puckered or even three-dimensional. Either may be a saddle. This method missed our own marks against measurements. In r²SCAN+rVV10, dimers' binding on metals had a median error of 47% (0.09 eV; always guessing the measured median gives 34%), too strong in 6 of 14, with the right sign in 10 of 11 changes over 0.1 eV. Lone atoms' binding, nearly all on metals, had a median error of 26% (0.53 eV; always guessing the measured median gives 15%), too strong in 21 of 26, with the right sign in 48 of 62 changes over 0.1 eV. Whether the flat cluster of six is the lower gave the observed wetting in 50 of 59 pairs, and wrongly said 'wets' in 9 and 'does not wet' in 0, while guessing that metals alone are wetted gets 50. No nitride, silica or passivated face was among these. The search can miss a form's lowest cluster, and the slab, its mesh or a sheet's cell can be too small. A search of twice the effort from another seed, on 25 random pairs whose surface mostly stays intact, ended over 0.1 eV lower for 8 of 129 structures and as much higher for 1 (by at most 1.2 eV, or 11% of that one's binding against free atoms). It found 6 forms that the first hadn't, and missed 3. With a denser mesh (and a metal one layer thicker) or a wider sheet, the binding per atom of 12 clusters of four against free atoms moved by at most 0.09 eV (2%). Heaped less flat moved by at most 0.11 eV (10% of its mean size), but for one case whose new search missed the lowest heap, by 2.0 eV."], "members": [{"member": "Ag", "r²SCAN+rVV10": 1.7, "PBEsol": 1.63, "rev-vdW-DF2": 1.43}, {"member": "Al", "r²SCAN+rVV10": 1.99, "PBEsol": 2.02, "rev-vdW-DF2": 1.73}, {"member": "Au", "r²SCAN+rVV10": 1.78, "PBEsol": 1.72, "rev-vdW-DF2": 1.52}, {"member": "Co", "r²SCAN+rVV10": 2.66, "PBEsol": 2.68, "rev-vdW-DF2": 2.54}, {"member": "Cu", "r²SCAN+rVV10": 2.12, "PBEsol": 2.04, "rev-vdW-DF2": 1.81}, {"member": "Fe", "r²SCAN+rVV10": 2.69, "PBEsol": 2.64, "rev-vdW-DF2": 2.52}, {"member": "Ir", "note": "In PBEsol its lone adatom is another, from a wider search.", "r²SCAN+rVV10": 3.87, "PBEsol": 3.85, "rev-vdW-DF2": 3.65}, {"member": "Mg", "note": "Its own record lists doubts.", "r²SCAN+rVV10": 1.28, "PBEsol": 1.22, "rev-vdW-DF2": 1.0}, {"member": "Mo", "note": "In PBEsol and rev-vdW-DF2 its lone adatom is another, from a wider search. Its own record lists doubts.", "r²SCAN+rVV10": 3.5, "PBEsol": 3.38, "rev-vdW-DF2": 3.27}, {"member": "Nb", "note": "Its own record lists doubts.", "r²SCAN+rVV10": 3.01, "PBEsol": 3.0, "rev-vdW-DF2": 2.9}, {"member": "Ni", "note": "Its own record lists doubts.", "r²SCAN+rVV10": 2.38, "PBEsol": 2.32, "rev-vdW-DF2": 2.18}, {"member": "Pd", "note": "Its own record lists doubts.", "r²SCAN+rVV10": 2.13, "PBEsol": 2.1, "rev-vdW-DF2": 1.97}, {"member": "Pt", "note": "Its own record lists doubts.", "PBEsol": 2.77, "rev-vdW-DF2": 2.6}, {"member": "Re", "note": "In PBEsol its lone adatom is another, from a wider search.", "r²SCAN+rVV10": 4.39, "PBEsol": 4.22, "rev-vdW-DF2": 4.14}, {"member": "Rh", "r²SCAN+rVV10": 2.87, "PBEsol": 2.97, "rev-vdW-DF2": 2.83}, {"member": "Ru", "r²SCAN+rVV10": 3.53, "PBEsol": 3.65, "rev-vdW-DF2": 3.48}, {"member": "Ta", "note": "Its own record lists doubts.", "r²SCAN+rVV10": 3.58, "PBEsol": 3.45, "rev-vdW-DF2": 3.33}, {"member": "Ti", "note": "Its own record lists doubts.", "r²SCAN+rVV10": 2.11, "PBEsol": 2.09, "rev-vdW-DF2": 2.05}, {"member": "W", "note": "In PBEsol its lone adatom is another, from a wider search.", "r²SCAN+rVV10": 4.35, "PBEsol": 4.15, "rev-vdW-DF2": 4.03}, {"member": "Zn", "r²SCAN+rVV10": 1.22, "PBEsol": 1.16, "rev-vdW-DF2": 0.84}]}]}